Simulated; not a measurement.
{"property": "nucleation of a metal on a surface: a small cluster, flat against heaped", "metal": "Fe", "atoms": 5, "substrate": "monolayer h-BN", "series": ["Fe clusters on monolayer h-BN, by the number of atoms", "Clusters of 5 atoms on monolayer h-BN, by the metal", "Clusters of 5 Fe atoms, by the substrate"], "slab": "It's one free-standing layer. Its cell has 50 atoms.", "method": "Plane-wave PAW DFT, with a dipole correction, a 2×2 k-mesh and 0.03 eV of Gaussian smearing, from which the energies are extrapolated to none. r²SCAN+rVV10 (cutoff 510 eV) chose the structures. PBEsol (510 eV) and rev-vdW-DF2 (510 eV) relaxed those again wherever they give a value, with no wider search. Each of these has its own lattice constant. In the DFT code each final energy had a search for lower electronic states with collinear spins, which doesn't try every magnetic order. There is no spin–orbit, zero-point or thermal term, and no vibrations were calculated. The free atom is in each method's lowest state, which needn't be the real atom's.", "search": "The learned potentials PET-MAD-S v1.6.0 and PET-OMat-S v1.0.0 (with D3) and a third one relaxed 470 random, grown and altered starts, and any that split or came within 4.3 Å of its periodic image was dropped. r²SCAN+rVV10 at 450 eV on a 1×1 k-mesh shifted off Γ began to relax 22 of their low structures, and went on with 8, of which 2 had the full settings. A potential also chose some of the relaxations' steps, but every structure here ends on DFT's own forces (at most 0.06 eV/Å, or 0.08 in the other relaxed methods). In PBEsol the lone adatom is a lower one, at another site or spin than the one that is printed, from a separate search for its diffusion in the same cell. The clusters had no such search, so that is left out of the agreement on the binding's sign.", "definitions": "A cluster is heaped if an atom sits on top of others, or stands over 1.2 Å above one and clearly further from the slab, so an upright one counts. Any other is called flat, and can be tilted, puckered or even three-dimensional. Either may be a saddle. One under which a bond of the slab has parted counts apart, as reacted. Reactions, alloying and defects weren't searched for. But for their difference, the energies are of the lower of flat and heaped, and a positive binding is a gain.", "known_errors": "This method missed our own marks against measurements. In r²SCAN+rVV10, dimers' binding on metals had a median error of 47% (0.09 eV; always guessing the measured median gives 34%), too strong in 6 of 14, with the right sign in 10 of 11 changes over 0.1 eV. Lone atoms' binding, nearly all on metals, had a median error of 26% (0.53 eV; always guessing the measured median gives 15%), too strong in 21 of 26, with the right sign in 48 of 62 changes over 0.1 eV. Whether the flat cluster of six is the lower gave the observed wetting in 50 of 59 pairs, and wrongly said 'wets' in 9 and 'does not wet' in 0, while guessing that metals alone are wetted gets 50. No nitride, silica or passivated face was among these. A search of twice the effort from another seed, on 25 random pairs of this sort, ended over 0.1 eV lower for 8 of 129 structures and as much higher for 1 (by at most 1.2 eV, or 11% of that one's binding against free atoms). It found 6 forms that the first hadn't, and missed 3. With a denser mesh (and a metal one layer thicker) or a wider sheet, the binding per atom of 12 clusters of four against free atoms moved by at most 0.09 eV (2%). Heaped less flat moved by at most 0.11 eV (10% of its mean size), but for one case whose new search missed the lowest heap, by 2.0 eV.", "doubts": ["Some of these results are doubtful; see the notes after them."], "energies_eV": {"heaped less flat, for the whole cluster (positive if flat is lower)": {"r²SCAN+rVV10": -1.27, "PBEsol": -0.89, "rev-vdW-DF2": -1.2}, "binding per atom, against lone adatoms": {"r²SCAN+rVV10": 1.98, "PBEsol": 2.45}, "binding of the last atom, against a lone adatom": {"r²SCAN+rVV10": 3.02, "PBEsol": 3.72}, "energy per atom over the bulk metal": {"r²SCAN+rVV10": 2.51, "PBEsol": 2.64, "rev-vdW-DF2": 2.44}, "binding per atom, against free atoms": {"r²SCAN+rVV10": 2.37, "PBEsol": 3.01, "rev-vdW-DF2": 2.59}, "binding against two clusters, of 3 and 2 atoms": {"r²SCAN+rVV10": 4.23, "PBEsol": 3.75, "rev-vdW-DF2": 3.85}}, "agreement_on_the_sign": {"heaped less flat, for the whole cluster (positive if flat is lower)": "all 3 methods agree", "binding per atom, against lone adatoms": "all 2 methods agree"}, "structures_in_r²SCAN+rVV10": {"surface_cell_ang": [[12.5, 0.0], [6.25, 10.82]], "flat": {"shape": "planar", "raised_atoms": 0, "distances_between_neighbours_ang": [2.28, 2.28, 2.34, 2.34, 2.38, 2.39, 2.4], "each_atom's_nearest_in_the_slab_ang": ["N 2.29, B 2.52, B 2.64", "N 2.29, B 2.49", "N 2.09", "N 2.29, B 2.50", "N 2.31, B 2.54, B 2.65"], "heights_over_the_clean_slab's_highest_atom_but_H_ang": [2.36, 2.41, 2.2, 2.41, 2.37], "bader_charge_e": 0.74, "atoms'_Hirshfeld_moments_muB": [3.3, 3.4, 2.9, 3.4, 3.3], "moment_of_the_cell_muB": 16.0, "highest_filled_and_lowest_empty_level_on_the_mesh_from_the_vacuum_eV": [-3.97, -3.07], "binding_within_the_cluster_lifted_off_and_frozen_eV": 9.15, "binding_of_that_frozen_cluster_to_the_slab_eV": 1.43, "distance_to_its_periodic_image_ang": 7.8, "atoms_from_its_middle_ang": ["Fe -0.49 2.41 0.01", "Fe -1.64 0.44 0.06", "Fe 0.73 0.42 -0.15", "Fe -0.44 -1.64 0.06", "Fe 1.84 -1.63 0.02"], "nearest_slab_atoms_ang": ["N 0.69 0.40 -2.23", "N -0.57 -1.80 -2.22", "N -1.84 0.40 -2.22", "N -0.57 2.58 -2.28", "N 1.95 -1.79 -2.28", "B -0.57 -0.33 -2.06", "B 0.69 1.86 -2.15", "B 1.96 -0.33 -2.15", "B -1.83 1.85 -2.19", "B 0.69 -2.52 -2.19", "B -0.57 4.02 -2.37", "B 3.20 -2.50 -2.37", "B -1.83 -2.51 -2.34", "B -3.08 -0.33 -2.34", "N 1.95 2.57 -2.31", "N 3.20 0.40 -2.31"]}, "heaped": {"shape": "three-dimensional", "raised_atoms": 3, "distances_between_neighbours_ang": [2.28, 2.31, 2.33, 2.34, 2.34, 2.36, 2.36, 2.38, 2.42], "each_atom's_nearest_in_the_slab_ang": ["B 3.77", "N 4.28", "N 3.87", "N 2.18, B 2.34", "N 2.10, B 2.40"], "heights_over_the_clean_slab's_highest_atom_but_H_ang": [4.07, 4.44, 3.76, 2.32, 2.32], "largest_move_of_a_slab_atom_but_H_ang": 0.33, "bader_charge_e": 0.28, "atoms'_Hirshfeld_moments_muB": [3.4, 3.4, 3.4, 3.0, 2.7], "moment_of_the_cell_muB": 16.0, "highest_filled_and_lowest_empty_level_on_the_mesh_from_the_vacuum_eV": [-3.85, -2.96], "binding_within_the_cluster_lifted_off_and_frozen_eV": 10.83, "binding_of_that_frozen_cluster_to_the_slab_eV": 1.02, "distance_to_its_periodic_image_ang": 9.6, "atoms_from_its_middle_ang": ["Fe -1.14 0.28 0.69", "Fe 0.94 1.28 1.06", "Fe 0.88 -1.01 0.38", "Fe -0.97 -1.27 -1.06", "Fe 0.29 0.72 -1.06"], "nearest_slab_atoms_ang": ["N 0.47 0.69 -3.15", "N -0.80 -1.51 -3.22", "B -0.82 -0.04 -3.05", "B 0.46 2.14 -3.31", "B -2.06 -2.23 -3.35", "B 1.72 -0.06 -3.29", "B 0.46 -2.23 -3.30", "N -2.06 0.68 -3.32", "N -3.30 -1.49 -3.35", "N -0.80 2.84 -3.36"]}}, "lone_adatom": {"binding_against_the_free_atom_eV": {"r²SCAN+rVV10": 0.39, "PBEsol": 0.57}, "in_r²SCAN+rVV10": {"each_atom's_nearest_in_the_slab_ang": ["N 2.26"], "heights_over_the_clean_slab's_highest_atom_but_H_ang": [2.41], "largest_move_of_a_slab_atom_but_H_ang": 0.15, "bader_charge_e": 0.06, "atoms'_Hirshfeld_moments_muB": [3.9], "moment_of_the_cell_muB": 4.0, "highest_filled_and_lowest_empty_level_on_the_mesh_from_the_vacuum_eV": [-4.01, -2.47]}}, "free_atom's_unpaired_electrons": {"r²SCAN+rVV10": 4.0, "PBEsol": 4.0, "rev-vdW-DF2": 4.0, "HSE06+D3(BJ)": 4.0}, "bulk_metal_cohesive_energy_eV": {"r²SCAN+rVV10": 4.88, "PBEsol": 5.66, "rev-vdW-DF2": 5.03}, "clean_slab_in_r²SCAN+rVV10": {"band_edges_from_the_vacuum_on_a_3x3_mesh_through_Gamma_eV": [-6.04, -0.84]}, "other_runs": "Those of the lone adatom, the clean slab and the other references are in this pair's record of two atoms, and each smaller cluster's in its own.", "notes_on_the_results": {"doubts": ["The program questioned the state or energy of the lone adatom in HSE06+D3(BJ) (dispersion_reference_change) and the heaped cluster of 4 in HSE06+D3(BJ) (dispersion_reference_change)."]}, "run_times": ["relaxations with a learned potential, and not DFT, 4 runs (55 atoms): 4 to 22 s each on one shared H100.", "search for a cluster's structures on the learned potential PET-MAD-S v1.6.0 (55 atoms): 468 s on 8 vCPUs (AMD EPYC).", "search for a cluster's structures on the learned potential PET-OMat-S v1.0.0 (55 atoms): 226 s on 8 vCPUs (AMD EPYC).", "r²SCAN+rVV10 points of a first look at a cluster (first steps chosen on PET-MAD-S v1.6.0, corrected to them), in the DFT code, 11 runs (55 atoms): 49 to 153 s each on 8 vCPUs (AMD EPYC, AMD EPYC 9755, Intel Xeon).", "r²SCAN+rVV10 points of a first look at a cluster (first steps chosen on PET-OMat-S v1.0.0, corrected to them), in the DFT code, 7 runs (55 atoms): 63 to 211 s each on 8 vCPUs (AMD EPYC, AMD EPYC 9755, Intel Xeon).", "r²SCAN+rVV10 points of a first look at a cluster, in the DFT code, 4 runs (55 atoms): 50 to 68 s each on 8 vCPUs (AMD EPYC, AMD EPYC 9755).", "r²SCAN+rVV10 points that relax a cluster (first steps chosen on PET-OMat-S v1.0.0, corrected to them), in the DFT code, 2 runs (55 atoms): 44 to 132 s each on 8 vCPUs (AMD EPYC, Intel Xeon).", "r²SCAN+rVV10 points that relax a cluster (first steps chosen on PET-MAD-S v1.6.0, corrected to them), in the DFT code, 2 runs (55 atoms): 181 to 1,774 s each on 8 vCPUs (AMD EPYC, Intel Xeon).", "r²SCAN+rVV10 points that relax a cluster, in the DFT code, 4 runs (55 atoms): 87 to 302 s each on 8 vCPUs (AMD EPYC, Intel Xeon).", "r²SCAN+rVV10 points that relax a cluster, with the search for lower states (first steps chosen on PET-MAD-S v1.6.0, corrected to them), in the DFT code (55 atoms): 689 s on 16 vCPUs (AMD EPYC).", "r²SCAN+rVV10 points that relax a cluster, with the search for lower states, in the DFT code (55 atoms): 430 s on 16 vCPUs (AMD EPYC).", "PBEsol points that relax a cluster, with the search for lower states (first steps chosen on PET-MAD-S v1.6.0, corrected to them), in the DFT code (55 atoms): 309 s on 16 vCPUs (AMD EPYC).", "rev-vdW-DF2 points that relax a cluster, with the search for lower states (first steps chosen on PET-MAD-S v1.6.0, corrected to them), in the DFT code (55 atoms): 204 s on 16 vCPUs (AMD EPYC).", "r²SCAN+rVV10 single points of a cluster lifted off its slab, with the search for lower states, in the DFT code, 2 runs (5 atoms): 312 to 569 s each on 8 vCPUs (AMD EPYC).", "PBEsol points that relax a cluster, with the search for lower states, in the DFT code (55 atoms): 188 s on 16 vCPUs (AMD EPYC).", "rev-vdW-DF2 points that relax a cluster, with the search for lower states, in the DFT code (55 atoms): 661 s on 16 vCPUs (AMD EPYC)."]}